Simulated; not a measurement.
{"material": "Li", "structure_type": "space group Fm-3m", "space_group": "Fm-3m (225)", "method": "Plane-wave PAW DFT, on a perfect, fully ordered crystal. r²SCAN, PBEsol and RPBE each relaxed it at 0 K within its space group, and searched its primitive cell for a lower electronic or magnetic state. Each keeps its own lattice. The main method is r²SCAN, whose lattice and moments any further method takes, with no such search. Spin–orbit coupling is left out unless it's named. The values are thermal means at 295 K over the interpolated bands' Fermi surface, of both spins. ρλ is the resistivity times the mean free path if every state has the same path, and at equal specularity and reflection a lower one usually means that walls and grain boundaries cost less. Its mean is that of the mean conductivity. The ballistic conductance is per area of the named plane. Sheets are counted in the double-zone scheme where the space group sticks bands together. These values have no lab check of their own.", "conventional_cell_by_method": {"r²SCAN": {"a_A": 4.3806}, "PBEsol": {"a_A": 4.3227}, "RPBE": {"a_A": 4.3824}}, "primitive_cell_in_r²SCAN": {"vectors_A": [[0.0, 2.1903, 2.1903], [2.1903, 0.0, 2.1903], [2.1903, 2.1903, 0.0]], "fractional_sites": [["Li", 0.0, 0.0, 0.0]]}, "by_method": {"r²SCAN": {"rho_lambda_1e-16_ohm_m2": 9.62, "ballistic_conductance_1e15_S_m2": {"(001)": 0.753, "(110)": 0.797, "(111)": 0.781, "mean over all planes": 0.779}, "area_of_both_spins_per_A2": 31.8, "mean_speed_1e5_m_s": 9.34, "states_per_eV_and_atom": 0.471}, "PBEsol": {"rho_lambda_1e-16_ohm_m2": 9.41, "ballistic_conductance_1e15_S_m2": {"(001)": 0.764, "(110)": 0.817, "(111)": 0.801, "mean over all planes": 0.797}, "area_of_both_spins_per_A2": 32.5, "mean_speed_1e5_m_s": 8.48, "states_per_eV_and_atom": 0.519}, "RPBE": {"rho_lambda_1e-16_ohm_m2": 9.65, "ballistic_conductance_1e15_S_m2": {"(001)": 0.749, "(110)": 0.795, "(111)": 0.779, "mean over all planes": 0.777}, "area_of_both_spins_per_A2": 31.7, "mean_speed_1e5_m_s": 8.56, "states_per_eV_and_atom": 0.517}, "r²SCAN with spin–orbit coupling": {"rho_lambda_1e-16_ohm_m2": 9.64, "ballistic_conductance_1e15_S_m2": {"(001)": 0.751, "(110)": 0.795, "(111)": 0.779, "mean over all planes": 0.778}, "area_of_both_spins_per_A2": 31.7, "mean_speed_1e5_m_s": 9.34, "states_per_eV_and_atom": 0.471}, "LAK": {"rho_lambda_1e-16_ohm_m2": 9.64, "ballistic_conductance_1e15_S_m2": {"(001)": 0.746, "(110)": 0.796, "(111)": 0.782, "mean over all planes": 0.778}, "area_of_both_spins_per_A2": 31.7, "mean_speed_1e5_m_s": 9.68, "states_per_eV_and_atom": 0.461}, "TASK": {"rho_lambda_1e-16_ohm_m2": 9.64, "ballistic_conductance_1e15_S_m2": {"(001)": 0.752, "(110)": 0.795, "(111)": 0.78, "mean over all planes": 0.778}, "area_of_both_spins_per_A2": 31.7, "mean_speed_1e5_m_s": 11.0, "states_per_eV_and_atom": 0.396}, "HSE06": {"rho_lambda_1e-16_ohm_m2": 9.63, "ballistic_conductance_1e15_S_m2": {"(001)": 0.753, "(110)": 0.796, "(111)": 0.78, "mean over all planes": 0.779}, "area_of_both_spins_per_A2": 31.8, "mean_speed_1e5_m_s": 10.1, "states_per_eV_and_atom": 0.432}}, "mean_rho_lambda": {"range_across_methods_as_percent_of_their_mean": 2.5, "over_copper's_in_the_same_functional": {"r²SCAN": 1.46, "PBEsol": 1.44, "RPBE": 1.39, "r²SCAN with spin–orbit coupling": 1.46, "LAK": 1.46, "TASK": 1.47, "HSE06": 1.46}}, "sheets_in_r²SCAN_at_0_K_with_at_least_1_percent_of_the_area": [{"copies": 1, "form": "closed, around electrons", "percent_of_the_area": 100.0, "mean_speed_1e5_m_s": 9.32}], "percent_of_the_projected_states_within_0.1_eV_of_the_Fermi_level_in_r²SCAN": {"Li s": 64, "Li p": 36}, "run_times": ["r²SCAN relaxation of the crystal, with a search for lower electronic states, in the DFT code (1 atoms): 13 s on 32 vCPUs (AMD EPYC 9755).", "PBEsol relaxation of the crystal, with a search for lower electronic states, in the DFT code (1 atoms): 10 s on 32 vCPUs (Intel Xeon).", "RPBE relaxation of the crystal, with a search for lower electronic states, in the DFT code (1 atoms): 8 s on 32 vCPUs (AMD EPYC).", "r²SCAN Fermi surface, in the DFT code (1 atoms): 3 s on 16 vCPUs (AMD EPYC 9R45).", "PBEsol Fermi surface, in the DFT code (1 atoms): 3 s on 16 vCPUs (Intel Xeon 6975P-C).", "RPBE Fermi surface, in the DFT code (1 atoms): 2 s on 16 vCPUs (AMD EPYC 9R45).", "r²SCAN with spin–orbit coupling Fermi surface, in the DFT code (1 atoms): 6 s on 16 vCPUs (Intel Xeon).", "LAK Fermi surface, in the DFT code (1 atoms): 4 s on 16 vCPUs (Intel Xeon 6975P-C).", "TASK Fermi surface, in the DFT code (1 atoms): 5 s on 16 vCPUs (Intel Xeon).", "HSE06 Fermi surface, in the DFT code (1 atoms): 5 s on 16 vCPUs (AMD EPYC)."]}